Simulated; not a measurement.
{"reaction": "Ir(acac)3 + OH → Ir(CH3C(O)CHC(CH2)O)(acac)2 + H2O", "what": "Abstraction in the gas: OH takes H from C.", "abbreviations": {"acac": "acetylacetonate, C5H7O2"}, "about": "One reaction of two uncharged molecules in the gas. The first is a precursor for atomic layer or chemical vapour deposition, a fragment of one or the product of its earlier exchanges, and the other a co-reactant, etchant, by-product or radical that it may meet. Such reactions run where doses overlap, and are only analogues of those on a surface. The reaction was listed by rule, so the same pair may react faster in another way, and its molecules may never have been made. Each is taken as a monomer, though some, such as BH3 and many of Al's, dimerise. Formulas show which atoms are joined, and no multiple bonds.", "method": {"program": "PySCF 2.15.1, in Gaussian basis sets with density fitting. Elements beyond Kr have scalar-relativistic core potentials, and lighter ones no relativity.", "search": "The learned potential OrbMol-v2 searched each molecule's shapes, conformers and spins. It sought the path from random guesses with the bonds half made, and by drawing the free molecules together, and followed each saddle down on both sides. Isomers of one complex are taken to interconvert freely.", "structures": "The lowest few forms of each molecule and the lowest path's saddles were relaxed in ωB97X-D3(BJ), in def2-TZVP with def2-SVP on C and H. So were that path's intermediates, and the reactants' complex and the deepest one where the potential binds them by over 34 kJ/mol, in one whole spin. That functional also gave the harmonic vibrations (by finite differences), the dipoles, the Mayer bond orders and the Hirshfeld charges, whose free atoms are spherical, spin-restricted Hartree–Fock ones.", "energies": "Single points on those structures in def2-TZVPD, with no counterpoise correction. ωB97M-V is the main method, and each molecule has the spin that is lowest in it. Open shells are unrestricted, and so is a singlet saddle, pair's complex or molecule with a partly filled d shell, where ωB97X-D3(BJ) finds that lower. Those states were tested for stability only in that functional, from which the others start. The d⁰ molecules of Cr, Ru and Os were tested too, unless a doubt says otherwise, but are taken as open shells only where all four functionals prefer that by 8 kJ/mol or more, since exact exchange favours it. Other singlet molecules are restricted and untested. r²SCAN has no exact exchange, and usually puts barriers too low. Spin–orbit coupling is left out, but for the levels of free O, OH and halogen atoms, which are from separate first-order PBE0 runs in our DFT code.", "thermal_terms": "Ideal gases at 1 bar, of rigid rotors with unscaled harmonic vibrations, each in one conformer. The entropy of modes under about 100 cm⁻¹ is damped by Grimme's formula. All the methods share these terms.", "rates": "Transition-state theory from the free reactants over each saddle, with Eckart's tunnelling. That is in series with their meeting, as hard spheres 5 Å across, and with the products' parting, by detailed balance with such a meeting (or for a single product, with its falling apart at kT/h). They're forward rates, in the limit of high pressure, with any complex in a steady state. An error of 10 kJ/mol changes one eightfold at 300 °C. The shared entropies' error can be tenfold too, and isn't in the spread."}, "known_errors": ["Against measurements on small molecules, ωB97M-V missed three of our five marks. Its reaction enthalpies are off by 7 kJ/mol on average (8%) in 27 cases with no transition metal, which passed, and by 20 (24%) in 14 with one, which missed. Its 16 rates of abstraction are off threefold on average, which passed. Its 12 other rates are off twentyfold, and their changes between like cases by 106%, which missed. The worst are its only two of transition metals: Ti(NMe2)4 with NH3 is ten million times too slow, for no known reason, and Fe(CO)4 with H2, which changes spin, 20,000 times too fast. Its 20 activation energies are off by 7 kJ/mol (42%), which missed. In that order CCSD(T), which lacks that Ti case, is off by 6%, 16%, elevenfold, eightfold and 21%. Four more cases have no calculated rate. Nearly all the rates are of silanes and germanes, and none is of Mo, W, Ru, Rh or Ir, nor of an exchange between centres, a silylation, an addition to an oxo or a transfer of O.", "In 47 random cases with a rate, most of them small, a separate search from other random starts gave one over ten times higher in 1 (2%), by 300,000 times, and over ten times lower in 2.", "DFT refines only the potential's lowest saddle for a stage, unless that fails. "], "molecules": {"Ir(acac)3": {"spin": "singlet", "reacting_bonds": ["C–H 1.10 Å, order 0.96"], "charges_e": ["Ir +0.36", "C -0.11"], "dipole_D": 0.0, "symmetry_number": 6}, "OH": {"spin": "doublet", "dipole_D": 1.75, "symmetry_number": 1}, "Ir(CH3C(O)CHC(CH2)O)(acac)2": {"spin": "doublet", "charges_e": ["Ir +0.37"], "dipole_D": 0.29, "symmetry_number": 1}, "H2O": {"spin": "singlet", "reacting_bonds": ["O–H 0.96 Å, order 1.00"], "dipole_D": 2.05, "symmetry_number": 2}}, "reaction_enthalpy_at_298_K_kJ_mol": {"ωB97M-V": -94.0, "PW6B95-D3(BJ)": -100.4, "PBE0-D3(BJ)": -100.6, "r²SCAN-D4": -111.8, "range": "17.8 kJ/mol, 18% of their mean size", "signs": "agree"}, "of_which_zero_point_kJ_mol": -1.4, "reaction_entropy_at_298_K_J_mol_K": 15.9, "ωB97M-V_reaction_free_energy_at_1_bar_kJ_mol": {"100 °C": -100.2, "200 °C": -102.4, "300 °C": -104.7, "400 °C": -107.0}, "paths": [{"whole_spin": "doublet", "tries": 224, "path": "The lowest found. A lower one may exist.", "stages": [{"saddle_between": "the reactants' complex and the products' complex, by descents on the potential, whose saddle is like this one", "imaginary_mode_cm-1": "1295i", "enthalpy_over_the_free_reactants_at_298_K_kJ_mol": {"ωB97M-V": -8.4, "PW6B95-D3(BJ)": -17.7, "PBE0-D3(BJ)": -23.7, "r²SCAN-D4": -40.5, "range": "32.1 kJ/mol, 142% of their mean size", "signs": "agree"}, "of_which_zero_point_kJ_mol": -4.0, "entropy_at_298_K_J_mol_K": -139.1, "parting": ["C–H 1.23 Å, order 0.67"], "forming": ["O–H 1.32 Å, order 0.36"], "charge_on_the_first_reactants_atoms_e": 0.12, "spin_on_them": 0.37, "structure_Å": "Ir 0.00 0.00 0.00; C 3.26 2.53 1.12; H 3.64 3.47 0.70; H 2.94 2.70 2.16; H 4.07 1.79 1.15; C 2.11 1.96 0.33; O 1.58 0.93 0.84; C 1.71 2.60 -0.86; H 2.21 3.54 -1.11; C 0.72 2.17 -1.75; C 0.25 3.09 -2.83; H -0.10 2.56 -3.73; H -0.78 3.54 -2.33; H 0.89 3.95 -3.03; O 0.07 1.07 -1.70; C -0.79 -1.66 3.85; H -1.41 -1.31 4.69; H -1.15 -2.65 3.52; H 0.25 -1.78 4.18; C -0.83 -0.71 2.68; O -0.15 -1.10 1.68; C -1.58 0.48 2.78; H -2.10 0.64 3.72; C -1.74 1.47 1.80; C -2.62 2.66 2.08; H -2.97 2.69 3.12; H -2.06 3.59 1.86; H -3.49 2.63 1.41; O -1.21 1.48 0.64; C -2.92 -2.51 -1.85; H -2.84 -3.46 -2.39; H -3.39 -1.76 -2.50; H -3.58 -2.64 -0.97; C -1.58 -2.00 -1.39; O -1.64 -0.91 -0.73; C -0.42 -2.72 -1.70; H -0.55 -3.64 -2.28; C 0.91 -2.39 -1.36; C 2.03 -3.29 -1.80; H 2.74 -2.72 -2.42; H 2.58 -3.64 -0.91; H 1.68 -4.16 -2.37; O 1.29 -1.37 -0.70; O -1.80 3.71 -1.51; H -1.67 2.92 -0.94"}], "lowest_complexes_found": [{"what": "the products' complex", "enthalpy_over_the_free_reactants_at_298_K_kJ_mol": {"ωB97M-V": -124.2, "PW6B95-D3(BJ)": -127.9, "PBE0-D3(BJ)": -129.9, "r²SCAN-D4": -141.5, "range": "17.3 kJ/mol, 13% of their mean size", "signs": "agree"}, "entropy_at_298_K_J_mol_K": -114.6, "parting": ["C–H 4.55 Å, order 0.00"], "forming": ["O–H 0.97 Å, order 0.98"], "charge_on_the_first_reactants_atoms_e": 0.24, "spin_on_them": 1.0}, {"what": "the reactants' complex", "enthalpy_over_the_free_reactants_at_298_K_kJ_mol": {"ωB97M-V": -40.0, "PW6B95-D3(BJ)": -44.5, "PBE0-D3(BJ)": -44.7, "r²SCAN-D4": -56.7, "range": "16.7 kJ/mol, 36% of their mean size", "signs": "agree"}, "entropy_at_298_K_J_mol_K": -122.1, "parting": ["C–H 1.10 Å, order 0.95"], "forming": ["O–H 2.97 Å, order 0.00"], "other_bonds_between_the_two": ["C–O 2.33 Å, order 0.22"], "charge_on_the_first_reactants_atoms_e": 0.17, "spin_on_them": 0.23}]}], "rates": {"°C": [100, 200, 300, 400], "log10_rate_constant_cm3_per_molecule_and_s": {"ωB97M-V": [-12.5, -12.6, -12.6, -12.6], "PW6B95-D3(BJ)": [-11.2, -11.6, -11.7, -11.9], "PBE0-D3(BJ)": [-10.4, -10.9, -11.2, -11.4], "r²SCAN-D4": [-9.3, -9.4, -9.8, -10.1], "range": [3.2, 3.2, 2.8, 2.5]}, "ωB97M-V_log10_chance_per_collision": [-3.3, -3.4, -3.4, -3.4], "ωB97M-V_limited_at_300_°C_by": "a saddle", "ωB97M-V_tunnelling_factor_at_the_highest_saddle": [1.0, 1.0, 1.0, 1.0]}, "run_times": ["search over shapes, conformers and spins, with the learned potential OrbMol-v2, 2 runs (42 to 43 atoms): 336 to 371 s each on 16 vCPUs (AMD EPYC).", "ωB97X-D3(BJ) relaxations and vibrations, and single points in four functionals, in PySCF, 2 runs (42 to 43 atoms): 17,334 to 22,682 s each on 32 vCPUs (AMD EPYC).", "search over shapes, conformers and spins, with the learned potential OrbMol-v2, 2 runs (2 to 3 atoms): 9 to 13 s each on 4 vCPUs (Intel Xeon).", "ωB97X-D3(BJ) relaxations and vibrations, and single points in four functionals, in PySCF, 2 runs (2 to 3 atoms): 7 to 18 s each on 4 vCPUs (AMD EPYC).", "search for a reaction's path, with the learned potential OrbMol-v2 (45 atoms): 1,651 s on 16 vCPUs (AMD EPYC).", "ωB97X-D3(BJ) saddle search and vibrations, and single points in four functionals, in PySCF (45 atoms): 33,584 s on 32 vCPUs (AMD EPYC).", "ωB97X-D3(BJ) relaxation of a complex, its vibrations, and single points in four functionals, in PySCF, 2 runs (45 atoms): 36,098 to 42,138 s each on 32 vCPUs (AMD EPYC, Intel Xeon).", "search for a reaction's path, with the learned potential OrbMol-v2 (45 atoms): 1,856 s on 32 vCPUs (AMD EPYC)."]}